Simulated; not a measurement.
{"series": "Defects on a site of Si in orthorhombic Si2N2O, at the charge -2", "what_changes": "the guest", "about": "These values are gathered from the members' own records, and the series may have further members that aren't given here. A pair of members is compared in the methods that have both. The methods disagree on it if two put it in opposite orders, each by more than any stated margin, and it's otherwise too close to tell if one is within that margin. Signs are counted likewise. A percentage is null where the mean size is within the margin. Agreement between methods doesn't show that they're right.", "quantities": [{"quantity": "the relaxation volume with the Fermi level tied to the valence band's edge, in Å³", "methods_and_checks": ["Plane-wave PAW DFT, from supercells' stresses, with each method on its own lattice. Against measurements, and as a share of their mean size, HSE06 missed the volumes of 12 dopants in Si, Ge, GaAs and diamond by 20% on average, the pressure shifts of 16 levels in Si, Ge, GaAs and InP by 19%, and the traceless dipoles of 6 defects in Si and diamond by 26%, with every clear sign right. Most of those levels' shifts are largely the band's own. No other host was checked, and so no oxide or nitride."], "members": [{"member": "Co on a site of Si", "HSE06": 14.7, "DD-r²SCAN": 15.0, "r²SCAN": 15.5}, {"member": "Cr on a site of Si", "HSE06": 15.7, "DD-r²SCAN": 16.1, "r²SCAN": 16.3}, {"member": "Cu on a site of Si", "HSE06": 13.4, "DD-r²SCAN": 13.8, "r²SCAN": 14.2}, {"member": "Fe on a site of Si", "HSE06": 15.4, "DD-r²SCAN": 15.6, "r²SCAN": 16.2}, {"member": "Mn on a site of Si", "HSE06": 16.3, "DD-r²SCAN": 16.5, "r²SCAN": 17.2}, {"member": "Ni on a site of Si", "HSE06": 14.0, "DD-r²SCAN": 14.4, "r²SCAN": 14.8}, {"member": "Sn on a site of Si", "note": "The search had doubts of its own about this state, such as a rearranged host or a poor fit to a point charge.", "HSE06": 17.1, "DD-r²SCAN": 17.6, "r²SCAN": 19.8}, {"member": "Zn on a site of Si", "HSE06": 14.4, "DD-r²SCAN": 14.5, "r²SCAN": 15.4, "HSEsol": 14.4}], "agreement": {"margin": 0.7, "all methods": {"on_each_member's_sign": {"agree": 8, "disagree": 0}, "on_each_pair's_order": {"agree": 20, "disagree": 0, "too_close_to_tell": 8}}, "DD-r²SCAN against HSE06": {"on_each_member's_sign": {"agree": 8, "disagree": 0}, "on_each_pair's_order": {"agree": 20, "disagree": 0, "too_close_to_tell": 8}, "mean_difference": 0.313, "mean_absolute_difference_as_percent_of_the_mean_size": 2.1, "mean_absolute_difference_in_changes_between_members_as_percent_of_their_mean_size": 10.7}, "r²SCAN against HSE06": {"on_each_member's_sign": {"agree": 8, "disagree": 0}, "on_each_pair's_order": {"agree": 21, "disagree": 0, "too_close_to_tell": 7}, "mean_difference": 1.05, "mean_absolute_difference_as_percent_of_the_mean_size": 6.9, "mean_absolute_difference_in_changes_between_members_as_percent_of_their_mean_size": 38.1}}}]}